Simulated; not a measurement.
{"property": "how strain changes a point defect's energies", "host": "β-Ga2O3", "formula": "Ga2O3", "defect": "Be on a site of Ga paired with Cl on a site of O", "symbol": "Be_Ga–Cl_O", "method": "Plane-wave PAW DFT, in a supercell of 170 sites with one k-point away from Γ, Gaussian smearing of 0.01 eV and no symmetry, at 0 K and without vibrations, dispersion or spin–orbit coupling. Each charge starts from its own lowest site, structure and spin, which a search of many sites, rebonded shapes and random moves had found in r²SCAN and HSE06, without strain and with an older build. HSE06 relaxed the atoms to 0.005 eV/Å without strain, and to 0.01 at each strain of the series. DD-r²SCAN and r²SCAN each moved the atoms again, without strain. Each method has its own lattice and elastic constants, and its cutoff's middle is 510 eV in HSE06, 570 eV in DD-r²SCAN and 570 eV in r²SCAN. DD-r²SCAN is a dielectric-dependent global hybrid on r²SCAN, whose 26.5% of exact exchange is the inverse of r²SCAN's optical permittivity. G₀W₀ gives only the slope of the host's gap, on r²SCAN's orbitals and lattice and among 4×2×2 k-points, and warned that its gap or screening isn't converged. Each relaxed cell was searched for lower electronic states, with an open shell's net spin held. A strained one starts from the unstrained structure and magnetic order, so another form may come lower under strain. Dipoles come from the stress less the perfect supercell's, averaged over the defect's own symmetry. Charged formation energies have Kumagai and Oba's correction, with r²SCAN's static permittivity and its slope in the strain. Their dipoles take the band edge's own slope, in place of the program's estimated offset.", "known_error": "Against measurements, and as a share of their mean size, HSE06 missed the volumes of 12 dopants in Si, Ge, GaAs and diamond by 20% on average, the pressure shifts of 16 levels in Si, Ge, GaAs and InP by 19%, and the traceless dipoles of 6 defects in Si and diamond by 26%, with every clear sign right. Most of those levels' shifts are largely the band's own. No other host was checked, and so no oxide or nitride.", "definitions": "Strain and stress are positive in tension. The conventional cell's a lies along x and its b in the plane of x and y, and tensors are listed as xx, yy, zz, yz, xz and xy. The elastic dipole is minus the formation energy's slope in the strain, with the atoms' chemical potentials fixed. The relaxation volume is that energy's slope in the pressure, where 1 Å³ is 6.24 meV/GPa. It's the crystal's change of volume at a fixed number of sites. An atom's listed neighbours are only its nearest, and may leave out bonds that are over about a tenth longer. A charged defect's values depend on where its electrons go, and have the Fermi level tied to the valence band's top unless they name the conduction band. Where a strain splits either edge, dipoles and slopes take its mean, while the series takes the highest valence state and the lowest conduction one. Under biaxial strain the crystal is a film on the named plane with a free face, and under uniaxial stress a bar along the named direction with free sides, both by linear elasticity. The values hold only for the printed form and its copies under the host's symmetry. Any form on an unlike site or along an unlike bond wasn't strained, though it can lie close in energy and have slopes of the other sign.", "notes": ["At the charge +2: Another spin lay close in the search, so the spin is uncertain.", "All the methods share a supercell and k-point that needn't have the host's symmetry. Where an unpaired electron has nearly equal orbitals to choose from, that can pick one or turn the dipole."], "host_crystal": {"space_group": "C2/m", "a_b_c_Å": {"HSE06": [12.279, 3.042, 5.808], "DD-r²SCAN": [12.163, 3.017, 5.77], "r²SCAN": [12.256, 3.04, 5.809]}, "β_in_HSE06_degrees": 103.8, "volume_per_atom_Å3": {"HSE06": 10.53, "DD-r²SCAN": 10.28, "r²SCAN": 10.51}, "bulk_modulus_GPa": {"HSE06": 181, "DD-r²SCAN": 197, "r²SCAN": 181}, "elastic_constants_in_HSE06_GPa": {"C11": 246, "C12": 127, "C13": 135, "C15": -19, "C22": 357, "C23": 81, "C25": 14, "C33": 358, "C35": 8, "C44": 52, "C46": 18, "C55": 76, "C66": 99}, "band_gap_eV": {"HSE06": 4.19, "DD-r²SCAN": 5.74, "r²SCAN": 3.02}, "gap_under_pressure_meV_per_GPa": {"HSE06": 46.3, "DD-r²SCAN": 44.7, "r²SCAN": 45.0, "G₀W₀": 53.8}, "dipole_to_add_per_unit_charge_for_the_conduction_band_in_HSE06_eV": [8.4, 7.8, 9.0, 0.0, -0.6, 0.0]}, "states": [{"charge": 2, "net_spin_μB": 0, "structure_in_HSE06": {"point_group_within_0.1_Å": "1", "in_words": "One Be has 3 O at 1.57 to 1.62 Å, and lies 0.66 Å from a site of Ga, which in the perfect crystal has 4 neighbours at a mean 1.84 Å. One Cl has 1 O at 1.65 Å, and lies 0.81 Å from a site of O, which in the perfect crystal has 3 neighbours at a mean 1.91 Å. The host's other largest moves are O by 0.73 Å, Ga by 0.31 Å and Ga by 0.31 Å.", "nearest_atoms_Å": ["Be 0.62 -0.13 0.98", "Cl -0.60 0.13 -0.98", "O 1.35 -1.48 0.65", "O 1.39 1.23 0.74", "O -0.82 -0.17 1.73", "O -2.00 0.92 -0.59", "Ga 0.42 1.55 -2.83", "Ga -2.98 1.32 -2.28"]}, "Bader_charges_and_volumes_in_HSE06": "Be +1.75 e and 1.5 Å³; Cl +0.14 e and 16.9 Å³; the perfect host's Ga +2.01 e and 7.7 Å³; the perfect host's O -1.34 e and 12.4 Å³", "elastic_dipole_eV": {"HSE06": [-3.7, 3.6, 14.8, 0.7, 3.1, 3.7], "DD-r²SCAN": [-3.8, 4.3, 15.4, 0.6, 3.7, 4.0], "r²SCAN": [-4.1, 3.6, 14.3, 0.5, 3.0, 3.8]}, "relaxation_volume_Å3": {"HSE06": 3.1, "DD-r²SCAN": 3.1, "r²SCAN": 2.8}, "relaxation_volume_with_the_Fermi_level_at_the_conduction_band_Å3": {"HSE06": 18.0, "DD-r²SCAN": 17.4, "r²SCAN": 17.2}, "slopes_of_the_formation_energy": {"meV_per_%_of_biaxial_strain": {"(0 0 1)": {"HSE06": 87, "DD-r²SCAN": 85, "r²SCAN": 90}}, "meV_per_%_of_strain_under_uniaxial_stress": {"[1 0 0]": {"HSE06": 85, "DD-r²SCAN": 88, "r²SCAN": 88}}}}, {"charge": 1, "net_spin_μB": 1, "structure_in_HSE06": {"point_group_within_0.04_Å": "1", "in_words": "One Be has 3 O at 1.57 to 1.69 Å and 1 Cl at 2.15 Å, and lies 0.56 Å from a site of Ga, which in the perfect crystal has 4 neighbours at a mean 1.84 Å. One Cl has 1 Be at 2.15 Å and 2 Ga at 2.36 to 2.40 Å, and lies 0.36 Å from a site of O, which in the perfect crystal has 3 neighbours at a mean 1.91 Å. The host's other largest moves are O by 0.32 Å. The largest moments, in μB, are 0.61 on O and 0.30 on O.", "nearest_atoms_Å": ["Be 0.37 0.06 1.01", "Cl -0.36 -0.06 -1.01", "O 1.23 1.37 0.88", "O -0.99 -0.01 1.82", "O 1.18 -1.42 1.02", "Ga 0.23 -1.68 -2.63", "Ga 0.24 1.62 -2.61", "O 0.78 -1.55 3.29"]}, "Bader_charges_and_volumes_in_HSE06": "Be +1.75 e and 1.5 Å³; Cl -0.70 e and 20.0 Å³", "elastic_dipole_eV": {"HSE06": [3.5, 1.6, 6.0, 0.5, 1.5, -0.5], "DD-r²SCAN": [4.0, 2.9, 7.8, 0.6, 1.7, -0.6], "r²SCAN": [2.1, 1.4, 6.6, 0.5, 1.6, -0.2]}, "relaxation_volume_Å3": {"HSE06": 3.3, "DD-r²SCAN": 3.8, "r²SCAN": 2.8}, "relaxation_volume_with_the_Fermi_level_at_the_conduction_band_Å3": {"HSE06": 10.7, "DD-r²SCAN": 11.0, "r²SCAN": 10.0}, "slopes_of_the_formation_energy": {"meV_per_%_of_biaxial_strain": {"(0 0 1)": {"HSE06": -17, "DD-r²SCAN": -22, "r²SCAN": 4}}, "meV_per_%_of_strain_under_uniaxial_stress": {"[1 0 0]": {"HSE06": -16, "DD-r²SCAN": -12, "r²SCAN": 0}}}}, {"charge": 0, "net_spin_μB": 0, "structure_in_HSE06": {"point_group_within_0.1_Å": "m", "in_words": "One Be has 3 O at 1.59 to 1.63 Å, and lies 0.53 Å from a site of Ga, which in the perfect crystal has 4 neighbours at a mean 1.84 Å. One Cl has 1 Be at 2.22 Å and 2 Ga at 2.35 Å, and lies 0.36 Å from a site of O, which in the perfect crystal has 3 neighbours at a mean 1.91 Å.", "nearest_atoms_Å": ["Be 0.44 0.00 1.02", "Cl -0.43 0.00 -1.02", "O 1.23 -1.38 0.89", "O 1.23 1.38 0.89", "O -0.96 0.00 1.86", "Ga 0.22 -1.65 -2.56", "Ga 0.22 1.65 -2.57"]}, "Bader_charges_and_volumes_in_HSE06": "Be +1.75 e and 1.5 Å³; Cl -0.69 e and 19.8 Å³", "elastic_dipole_eV": {"HSE06": [-1.6, -1.8, 8.0, 0.0, 1.3, 0.0], "DD-r²SCAN": [-1.3, -1.1, 8.8, 0.0, 1.4, 0.0], "r²SCAN": [-1.2, -1.1, 8.1, 0.0, 1.3, 0.0]}, "relaxation_volume_Å3": {"HSE06": 0.9, "DD-r²SCAN": 1.2, "r²SCAN": 1.2}, "slopes_of_the_formation_energy": {"meV_per_%_of_biaxial_strain": {"(0 0 1)": {"HSE06": 81, "DD-r²SCAN": 77, "r²SCAN": 72}}, "meV_per_%_of_strain_under_uniaxial_stress": {"[1 0 0]": {"HSE06": 32, "DD-r²SCAN": 33, "r²SCAN": 31}}}}], "levels": [{"transition": "(+2/+1)", "notes": ["In r²SCAN it lies outside the gap."], "above_the_valence_band_eV": {"HSE06": 0.34, "DD-r²SCAN": 0.78, "r²SCAN": -0.85}, "growth_of_its_distance_from_the_valence_band_meV_per_GPa": {"HSE06": 1, "DD-r²SCAN": 5, "r²SCAN": 0}, "growth_of_its_distance_from_the_conduction_band_meV_per_GPa": {"HSE06": 46, "DD-r²SCAN": 40, "r²SCAN": 45}}, {"transition": "(+1/0)", "notes": ["In r²SCAN it lies outside the gap."], "above_the_valence_band_eV": {"HSE06": 0.58, "DD-r²SCAN": 1.23, "r²SCAN": -0.09}, "growth_of_its_distance_from_the_valence_band_meV_per_GPa": {"HSE06": -15, "DD-r²SCAN": -16, "r²SCAN": -10}, "growth_of_its_distance_from_the_conduction_band_meV_per_GPa": {"HSE06": 61, "DD-r²SCAN": 61, "r²SCAN": 55}}], "agreement_of_the_methods": "Each of the defect's volumes and slopes has 3 methods. Of the 15 that aren't close to zero, they differ on the sign of 1 (the biaxial slope for the charge +1 on (0 0 1)), and their range is a median 11% of the largest size. They agree on the order of the charges' volumes.", "series_in_HSE06": {"hydrostatic_pressure": {"volume_change_%": [-1.5, 0.0, 1.5], "pressure_GPa": [2.8, 0.0, -2.63], "band_gap_eV": [4.316, 4.19, 4.065], "charge_+2": {"change_in_formation_energy_meV": [54, 0, -59], "the_same_at_the_conduction_band_meV": [305, 0, -309], "mean_distance_from_Be_to_its_3_nearest_O_Å": [1.583, 1.591, 1.598], "mean_distance_from_Cl_to_its_1_nearest_O_Å": [1.651, 1.652, 1.653]}, "charge_+1": {"change_in_formation_energy_meV": [56, 0, -56], "the_same_at_the_conduction_band_meV": [181, 0, -181], "mean_distance_from_Be_to_its_3_nearest_O_Å": [1.605, 1.613, 1.621], "mean_distance_from_Cl_to_its_1_nearest_Be_Å": [2.139, 2.153, 2.168]}, "charge_0": {"change_in_formation_energy_meV": [15, 0, -15], "mean_distance_from_Be_to_its_3_nearest_O_Å": [1.599, 1.607, 1.614], "mean_distance_from_Cl_to_its_1_nearest_Be_Å": [2.2, 2.216, 2.231]}, "(+2/+1)_above_the_valence_band_eV": [0.34, 0.338, 0.342], "(+1/0)_above_the_valence_band_eV": [0.537, 0.578, 0.619]}, "biaxial_strain_on_(0 0 1)": {"strain_%": [-2.0, -1.0, 0.0, 1.0, 2.0], "stress_GPa": [-7.17, -3.62, 0.0, 3.62, 7.17], "volume_change_per_unit_strain": 1.39, "band_gap_eV": [4.386, 4.293, 4.19, 4.038, 3.861], "rise_of_the_valence_top_beyond_its_mean_slope_meV": [-2, -1, 0, 41, 98], "charge_+2": {"change_in_formation_energy_meV": [-181, -89, 0, 163, 345], "the_same_at_the_conduction_band_meV": [210, 116, 0, -141, -313], "mean_distance_from_Be_to_its_3_nearest_O_Å": [1.568, 1.579, 1.591, 1.602, 1.613], "mean_distance_from_Cl_to_its_1_nearest_O_Å": [1.652, 1.652, 1.652, 1.652, 1.652]}, "charge_+1": {"change_in_formation_energy_meV": [37, 17, 0, 22, 57], "the_same_at_the_conduction_band_meV": [233, 120, 0, -130, -272], "mean_distance_from_Be_to_its_3_nearest_O_Å": [1.585, 1.599, 1.613, 1.627, 1.642], "mean_distance_from_Cl_to_its_1_nearest_Be_Å": [2.18, 2.167, 2.153, 2.138, 2.128]}, "charge_0": {"change_in_formation_energy_meV": [-154, -80, 0, 81, 158], "mean_distance_from_Be_to_its_3_nearest_O_Å": [1.578, 1.592, 1.607, 1.621, 1.636], "mean_distance_from_Cl_to_its_1_nearest_Be_Å": [2.258, 2.236, 2.216, 2.197, 2.181]}, "(+2/+1)_above_the_valence_band_eV": [0.556, 0.445, 0.338, 0.198, 0.05], "(+1/0)_above_the_valence_band_eV": [0.387, 0.481, 0.578, 0.636, 0.679], "notes": ["At -2%, the two levels of the charge +1 are in reverse order, so it isn't stable at any Fermi level there."]}, "uniaxial_stress_along_[1 0 0]": {"strain_%": [-1.0, 0.0, 1.0], "stress_GPa": [-1.6, 0.0, 1.59], "volume_change_per_unit_strain": 0.39, "band_gap_eV": [4.221, 4.19, 4.157], "charge_+2": {"change_in_formation_energy_meV": [-87, 0, 88], "the_same_at_the_conduction_band_meV": [-25, 0, 22], "mean_distance_from_Be_to_its_3_nearest_O_Å": [1.588, 1.591, 1.593], "mean_distance_from_Cl_to_its_1_nearest_O_Å": [1.651, 1.652, 1.653]}, "charge_+1": {"change_in_formation_energy_meV": [15, 0, -16], "the_same_at_the_conduction_band_meV": [46, 0, -49], "mean_distance_from_Be_to_its_3_nearest_O_Å": [1.611, 1.613, 1.615], "mean_distance_from_Cl_to_its_1_nearest_Be_Å": [2.151, 2.153, 2.154]}, "charge_0": {"change_in_formation_energy_meV": [-33, 0, 31], "mean_distance_from_Be_to_its_3_nearest_O_Å": [1.603, 1.607, 1.61], "mean_distance_from_Cl_to_its_1_nearest_Be_Å": [2.219, 2.216, 2.213]}, "(+2/+1)_above_the_valence_band_eV": [0.44, 0.338, 0.235], "(+1/0)_above_the_valence_band_eV": [0.53, 0.578, 0.625]}}, "run_times": ["HSE06 relaxation and search for lower states of the perfect supercell, in the DFT code (170 atoms): 29 s on one H200.", "HSE06 relaxation and search for lower states, in the DFT code, 3 runs (170 atoms): 34 to 53 s each on one H100.", "HSE06 relaxations and searches for lower states under strain of the perfect supercell, in the DFT code, 2 runs (170 atoms): 53 to 57 s each on one H200.", "HSE06 relaxations and searches for lower states under strain of the perfect supercell, in the DFT code (170 atoms): 91 s on one H100.", "HSE06 relaxations and searches for lower states under strain, in the DFT code, 3 runs (170 atoms): 199 to 279 s each on one H100.", "DD-r²SCAN relaxation and search for lower states of the perfect supercell, in the DFT code (170 atoms): 42 s on one H200.", "DD-r²SCAN relaxation and search for lower states, in the DFT code, 3 runs (170 atoms): 42 to 55 s each on one H100.", "r²SCAN relaxation and search for lower states of the perfect supercell, in the DFT code (170 atoms): 139 s on 8 vCPUs (AMD EPYC).", "r²SCAN relaxation and search for lower states, in the DFT code, 3 runs (170 atoms): 254 to 440 s each on 8 vCPUs (AMD EPYC 9755)."]}